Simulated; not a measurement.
{"formula": "FrGdO2", "space_group": "P6_3/mmc", "property": "magnetic ground state among collinear orders", "method": {"name": "r²SCAN", "program": "dft", "known_error": "On compounds whose moments are Gd's in our tests, it told rightly whether a magnet has a net moment or is an antiferromagnet in 74 of 88, and gave a net moment to 14 of the 68 antiferromagnets."}, "notes": ["The moments are spins alone, and a site's is that within a sphere whose radius is about 0.4 of its atom's shortest bond.", "The values with spin–orbit coupling rest on a further run, with no atom moved and the spins started along c. All the others leave it out.", "Nearly all the compounds of Fr from which the hull is built are copies of like elements' compounds, so a missing competing phase is likelier than usual.", "The gap in r²SCAN is typically 20 to 30% too narrow, by our tests.", "The nearest spins form triangles, whose three spins can't all be opposed. So a non-collinear order, which this search leaves out, may be lower."], "caution": "Some of these results are doubtful; see the notes after them.", "structure": {"cell": {"a": 3.627, "c": 13.942}, "sites": [["Fr", "2c", "1/3", "2/3", 0.25], ["Gd", "2a", 0, 0, 0], ["O", "4f", "1/3", "2/3", 0.5808]], "relaxed_in": "r²SCAN", "starting_structure": "a guess, made by putting other elements into another crystal's structure, with its cell estimated from like compounds, by learned potentials and a fit to DFT's volumes"}, "values": {"magnetic_order": "antiferromagnetic", "kind_of_order_is_decided_in_this_method": true, "net_moment_μB_per_formula_unit": 0.0, "site_moments_μB": {"Gd": [6.88, -6.88]}, "with_spin_orbit": {"sizes_of_spin_moments_μB": {"Gd": 6.85}}, "without_it_on_the_same_k_points": {"sizes_of_spin_moments_μB": {"Gd": 6.88}}, "list_of_orders": [{"order": "the ground state's order (spins opposed in 2/3 of the Gd–Gd pairs at 3.63 Å, 2/3 at 6.28 Å and all at 6.97 Å)", "energy_meV_per_magnetic_atom": -3.8}, {"order": "spins opposed in 2/3 of the Gd–Gd pairs at 3.63 Å, 2/3 at 6.28 Å and half at 6.97 Å", "energy_meV_per_magnetic_atom": -3.8}, {"order": "spins opposed in 2/3 of the Gd–Gd pairs at 3.63 Å, 2/3 at 6.28 Å and none at 6.97 Å", "energy_meV_per_magnetic_atom": -3.8}, {"order": "spins opposed in 2/3 of the Gd–Gd pairs at 3.63 Å, 1/3 at 6.28 Å and none at 6.97 Å", "energy_meV_per_magnetic_atom": -3.7}, {"order": "parallel spins", "energy_meV_per_magnetic_atom": 0}]}, "ground_state": {"method": "r²SCAN", "program": "dft", "energy_above_hull_meV_per_atom": 6}, "notes_on_the_results": {"notes": ["By their coarse meshes of k-points, the list's energies can be several meV off.", "Spins are opposed in 2/3 of the Gd–Gd pairs at 3.63 Å. The spins form alternating (102) layers, 2.9 Å apart.", "This is the lowest state found from eight collinear starts. The list's distances and energies, per Gd, are from rougher runs with fewer k-points, on the structure relaxed from parallel spins. With the full k-points, and relaxed only where that promised a gain, this state lies 3.7 meV per Gd below parallel spins. Relaxing this order promised next to no gain, so its structure is the one to which the parallel start relaxed. The list leaves out further states, from −1.9 up."]}}